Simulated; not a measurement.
{"series": "Adsorption of chlorinating gases on fluorinated monoclinic HfO₂(-111), with 18.3 F per nm², beyond DFT", "what_changes": "the gas", "about": "These values are gathered from the members' own records, and the series may have further members that aren't given here. A pair of members is compared in the methods that have both. The methods disagree on it if two put it in opposite orders, each by more than any stated margin, and it's otherwise too close to tell if one is within that margin. Signs are counted likewise. A percentage is null where the mean size is within the margin. Agreement between methods doesn't show that they're right.", "quantities": [{"quantity": "adsorption energy, in eV", "methods_and_checks": ["Plane-wave PAW DFT, with one adsorbate in a periodic slab's cell. A learned potential proposed the poses, r²SCAN+rVV10 relaxed the best, and the other functionals took its lowest structure, which they relaxed again on metals and left as it was elsewhere, so another form may be lower in them. Each value is for the lowest structure found in which the adsorbate stays whole, counted from the clean slab and the free adsorbate, and is negative for binding. A member that reacted in every start, or in effect in its lowest structure, is missing. Reactions weren't searched for and no barrier was calculated, so a member with no remark on a lower product may be only metastable too. Members can also differ in their cell, as each one's coverage shows, and unlike surfaces in their slab's thickness and in how fully they're ended. The methods beyond DFT are single points on r²SCAN+rVV10's structures. The RPA takes the whole slab and PBEsol's orbitals, and rSE adds renormalised single excitations. A CCSD(T)-corrected value is RPA+rSE's on the slab, or failing that r²SCAN+rVV10's, plus CCSD(T)'s difference from it on a capped cluster."], "members": [{"member": "HCl", "note": "0.8 per nm²; Cl bonded to the surface's Hf at 3.02 Å, hydrogen-bonded, with 1 Hf–F bond of the slab opened; counted from a metastable form of the clean slab; in r²SCAN+rVV10 its class is unchecked against measurements; in RPA+rSE its class is unchecked against measurements", "RPA+rSE": -0.36, "RPA": -0.29, "r²SCAN+rVV10": -0.4, "rev-vdW-DF2": -0.28, "RPBE-D3": -0.14, "HSE06-D3": -0.42, "ωB97M-V": -0.36}, {"member": "BCl3", "note": "0.8 per nm²; no bond to the surface; counted from a metastable form of the clean slab; in r²SCAN+rVV10 its class is unchecked against measurements; in RPA+rSE its class is unchecked against measurements", "RPA+rSE": -0.41, "RPA": -0.32, "r²SCAN+rVV10": -0.44, "rev-vdW-DF2": -0.32, "RPBE-D3": -0.29, "HSE06-D3": -0.51, "ωB97M-V": -0.48}], "agreement": {"margin": 0.05, "all methods": {"on_each_member's_sign": {"agree": 2, "disagree": 0}, "on_each_pair's_order": {"agree": 0, "disagree": 0, "too_close_to_tell": 1}}, "RPA against RPA+rSE": {"on_each_member's_sign": {"agree": 2, "disagree": 0}, "on_each_pair's_order": {"agree": 0, "disagree": 0, "too_close_to_tell": 1}, "mean_difference": 0.08, "mean_absolute_difference_as_percent_of_the_mean_size": 20.8, "mean_absolute_difference_in_changes_between_members_as_percent_of_their_mean_size": null}, "r²SCAN+rVV10 against RPA+rSE": {"on_each_member's_sign": {"agree": 2, "disagree": 0}, "on_each_pair's_order": {"agree": 0, "disagree": 0, "too_close_to_tell": 1}, "mean_difference": -0.035, "mean_absolute_difference_as_percent_of_the_mean_size": 9.1, "mean_absolute_difference_in_changes_between_members_as_percent_of_their_mean_size": null}, "rev-vdW-DF2 against RPA+rSE": {"on_each_member's_sign": {"agree": 2, "disagree": 0}, "on_each_pair's_order": {"agree": 0, "disagree": 0, "too_close_to_tell": 1}, "mean_difference": 0.085, "mean_absolute_difference_as_percent_of_the_mean_size": 22.1, "mean_absolute_difference_in_changes_between_members_as_percent_of_their_mean_size": null}, "RPBE-D3 against RPA+rSE": {"on_each_member's_sign": {"agree": 2, "disagree": 0}, "on_each_pair's_order": {"agree": 0, "disagree": 0, "too_close_to_tell": 1}, "mean_difference": 0.17, "mean_absolute_difference_as_percent_of_the_mean_size": 44.2, "mean_absolute_difference_in_changes_between_members_as_percent_of_their_mean_size": null}, "HSE06-D3 against RPA+rSE": {"on_each_member's_sign": {"agree": 2, "disagree": 0}, "on_each_pair's_order": {"agree": 0, "disagree": 0, "too_close_to_tell": 1}, "mean_difference": -0.08, "mean_absolute_difference_as_percent_of_the_mean_size": 20.8, "mean_absolute_difference_in_changes_between_members_as_percent_of_their_mean_size": null}, "ωB97M-V against RPA+rSE": {"on_each_member's_sign": {"agree": 2, "disagree": 0}, "on_each_pair's_order": {"agree": 0, "disagree": 0, "too_close_to_tell": 1}, "mean_difference": -0.035, "mean_absolute_difference_as_percent_of_the_mean_size": 9.1, "mean_absolute_difference_in_changes_between_members_as_percent_of_their_mean_size": null}}}]}